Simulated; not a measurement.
{"material": "Pbca HfO₂(001) on Ia-3 Sc₂O₃(100)", "family": "junctions of semiconductors and insulators", "design": {"substrate": "Sc2O3", "film": "HfO2 Pbca", "fit": 1}, "method": "One abrupt interface between two stoichiometric slabs in vacuum, at 0 K, with the film strained to the substrate. Indices are on the axes of each space group's standard setting. Each crystal was relaxed beforehand in r²SCAN+rVV10 in VASP. The learned potential PET-MAD ranked its faces and endings, and with D3 chose the arrangement, and but for magnetic metals and some other magnets set the film's thinning and inner displacements and each slab's far face, which DFT holds as they are. r²SCAN+rVV10 in our DFT code (PAW, 480 eV, dipole correction) relaxed up to 6 Å on each side of the interface, and the same atoms of each slab alone, for up to three pairs of endings. The values are those of the pair with the highest work of separation less the cost of its two cuts, which is the potential's less what the bare slabs gain in DFT. Band edges are those of the unstrained bulk crystals in HSE06, plus any spin–orbit shift from r²SCAN in VASP, lined up by the atoms' potentials in each slab's middle, and followed to the interface along any field there.", "check_against_measurements": {"summary": "The valence offsets were compared with published measurements on 103 pairs, whatever face was measured, and the conduction offsets on 40, many of them derived from measured gaps. They were 0.91 and 0.93 eV off (root mean square). Half of the valence offsets were within 0.38 eV, but 19 missed by over 1 eV, and the worst by 3.9 eV. Sorted afterwards, those with a face that is said to be made neutral by a partly filled plane, or with a warning of a field, did no better than predicting no change, and those with a gap of over 6 eV were about 1.2 eV off. The work and the dipole are unchecked. About a fifth of the library was added after this comparison: most of its magnets, ordered alloys and semimetals, every crystal of over 24 atoms, and those with Pr, Nd or a noble gas.", "properties": {"valence offset": {"bar": "missed, with a mean error in a change of 0.92 eV, against a bar of 0.35 and 1.76 for predicting no change", "least_change_taken_as_resolved": "0.95 eV"}, "conduction offset": {"bar": "missed, with a mean error in a change of 0.70 eV, against a bar of 0.35 and 1.42 for predicting no change", "least_change_taken_as_resolved": "0.95 eV"}}}, "warnings": ["Only those faces of Sc₂O₃ that have small cells were tried, so it may have one of lower energy.", "Nothing tests how far the two crystals would react in time, or whether this interface could be grown. Other faces, endings or oxygen contents can give very different values."], "caution": "Some of these results are doubtful; see the notes after them.", "substrate": {"formula": "Sc2O3", "space_group": "Ia-3", "lattice_lengths_A": [9.841, 9.841, 9.841], "face": "(100)", "cells_in_the_ending": 1, "outer_planes_before_relaxing": "O₂, Sc₂ at 1.2 Å, Sc₂ at 1.5 Å, O₆ at 2.3 Å (the cut goes through a plane of O₈, and leaves it partly filled, with O₂)", "on_the_relaxed_bare_face": "each element's outermost atom lies at a depth of 0.0 Å for O and 1.1 Å for Sc", "hse06_gap_eV": 5.69, "r2scan_rvv10_gap_without_spin_orbit_coupling_eV": 4.42, "spin_orbit_coupling_included": false, "bare_ionisation_energy_eV": 7.91, "bare_electron_affinity_eV": 2.22}, "film": {"formula": "HfO2", "space_group": "Pbca", "lattice_lengths_A": [5.037, 9.968, 5.214], "face": "(001)", "cells_in_the_ending": 1, "outer_planes_before_relaxing": "O₂, O₂ at 0.6 Å, Hf₂ at 1.1 Å, Hf₂ at 1.4 Å (the cut goes through a plane of O₄, and leaves it partly filled, with O₂)", "on_the_relaxed_bare_face": "each element's outermost atom lies at a depth of 0.0 Å for O and 1.0 Å for Hf", "note": "The lattice lengths are the unstrained crystal's, and the bare levels the strained film's.", "hse06_gap_eV": 6.01, "r2scan_rvv10_gap_without_spin_orbit_coupling_eV": 4.88, "spin_orbit_coupling_included": true, "bare_ionisation_energy_eV": 9.17, "bare_electron_affinity_eV": 3.16}, "fit": "2 cells of HfO₂(001) on 1 of Sc₂O₃(100), with [010] along [001], in 96.9 Å² and 328 atoms; the film is strained by −1.3% and −2.3% in the plane and +1.4% along its normal", "values": {"valence_offset_eV": -0.7, "conduction_offset_eV": -0.37, "work_of_separation_J_per_m2": 2.1, "shortest_distance_across_A": 2.03, "interface_dipole_eV": 0.56, "alignment": "staggered (type II), with the lower conduction edge in HfO₂ and the higher valence edge in Sc₂O₃"}, "standard_errors": {}, "definitions": {"valence_offset_eV": "The film's valence edge less the substrate's.", "conduction_offset_eV": "The film's conduction edge less the substrate's.", "work_of_separation_J_per_m2": "The energy to part the interface into two relaxed slabs, with the film still strained.", "shortest_distance_across_A": "The shortest distance between an atom of the substrate and one of the film.", "interface_dipole_eV": "How far joining raises the film's levels against the substrate's, from where a common vacuum level puts them."}, "search": ["the learned potential PET-MAD, with D3's dispersion, relaxed 48 placings of 2 pairs of endings, and has a work of separation of 2.12 J/m² for this one", "Sc₂O₃ ends, before relaxing and in one cell of its face, in O₂, Sc₂ at 1.2 Å, Sc₂ at 1.5 Å, O₆ at 2.3 Å (the cut goes through a plane of O₈, and leaves it partly filled, with O₂)", "HfO₂ ends, before relaxing and in one cell of its face, in O₂, O₂ at 0.6 Å, Hf₂ at 1.1 Å, Hf₂ at 1.4 Å (the cut goes through a plane of O₄, and leaves it partly filled, with O₂)"], "other_endings": ["in the same DFT with Sc₂O₃ ending in O, Sc₂ at 1.2 Å, Sc₂ at 1.5 Å, O₇ at 2.3 Å (the cut goes through a plane of O₈, and leaves it partly filled, with O), which ranks 0.54 J/m² behind: valence offset −2.71 eV, conduction offset −2.39 eV, dipole +0.24 eV and work of separation 1.67 J/m², with a bare ionisation energy of 6.22 eV for Sc₂O₃ and Hf–O nearest across (its joined cell's furthest atom, of O, moved 0.54 Å)"], "bonding": "shortest distance across 2.03 Å (Hf–O, the film's atom first); contacts within 1.17 times their covalent radii and 0.7 Å of both atoms' shortest: Hf–O 4.1 per nm² at 2.03–2.15 Å, O–Sc 7.2 per nm² at 2.14–2.54 Å", "structure": {"cell_A": [[9.841, 0.0, 0.0], [0.0, 9.841, 0.0], [0.0, 0.0, 53.76]], "symbols": "O O Sc Sc Sc Sc O O O O O O O O O O Sc Sc Sc Sc Sc Sc Sc Sc O O O O O O O O O O O O Sc Sc Sc Sc Sc Sc Sc Sc O O O O O O O O O O O O Sc Sc Sc Sc Sc Sc Sc Sc O O O O O O O O O O O O Sc Sc Sc Sc Sc Sc Sc Sc O O O O O O O O O O O O Sc Sc Sc Sc Sc Sc Sc Sc O O O O O O O O O O O O Sc Sc Sc Sc Sc Sc Sc Sc O O O O O O O O O O O O Sc Sc Sc Sc Sc Sc Sc Sc O O O O O O O O O O Sc Sc Sc Sc O O O O O O Hf Hf Hf Hf O O O O O O O O Hf Hf Hf Hf O O O O O O O O Hf Hf Hf Hf O O O O O O O O Hf Hf Hf Hf O O O O O O O O Hf Hf Hf Hf O O O O O O O O Hf Hf Hf Hf O O O O O O O O Hf Hf Hf Hf O O O O O O O O Hf Hf Hf Hf O O O O O O O O Hf Hf Hf Hf O O O O O O O O Hf Hf Hf Hf O O O O O O O O Hf Hf Hf Hf O O O O O O O O Hf Hf Hf Hf O O O O O O O O Hf Hf Hf Hf O O O O O O O O Hf Hf Hf Hf O O O O", "substrate_atoms": 160, "positions_from_the_learned_potential_A": [[8.49, 6.12, 6.82], [6.27, 3.73, 6.82], [5.44, 2.52, 7.98], [9.33, 7.32, 7.99], [2.46, 0.0, 8.39], [7.38, 4.93, 7.94], [1.29, 8.14, 8.67], [8.74, 3.51, 8.98], [6.02, 6.34, 8.98], [3.63, 1.71, 8.67], [8.37, 8.75, 8.97], [6.4, 1.09, 8.97], [6.05, 3.67, 9.49], [1.22, 0.99, 9.48], [8.71, 6.17, 9.49], [3.7, 8.85, 9.48], [7.26, 7.45, 10.15], [7.51, 2.39, 10.15], [2.5, 2.33, 10.34], [2.43, 7.51, 10.35], [5.04, 0.36, 10.25], [9.57, 4.61, 10.36], [9.73, 9.48, 10.25], [5.19, 5.23, 10.37], [8.82, 1.15, 11.23], [3.82, 3.74, 11.17], [5.95, 8.69, 11.23], [1.11, 6.1, 11.17], [3.43, 1.07, 11.55], [1.5, 8.77, 11.55], [6.5, 6.04, 11.63], [8.26, 3.8, 11.63], [3.78, 6.43, 11.48], [6.12, 1.5, 11.68], [8.65, 8.34, 11.68], [1.14, 3.41, 11.48], [2.46, 4.92, 12.3], [7.38, 9.84, 12.38], [9.48, 2.45, 12.71], [0.32, 7.38, 12.71], [5.28, 7.4, 12.71], [4.6, 2.46, 12.71], [7.38, 4.92, 13.11], [2.46, 0.0, 13.08], [6.09, 3.4, 13.77], [3.75, 8.32, 13.77], [1.17, 1.52, 13.77], [8.67, 6.44, 13.77], [6.44, 8.78, 13.88], [8.32, 1.07, 13.88], [3.4, 3.85, 13.88], [1.52, 5.99, 13.88], [1.07, 8.67, 14.23], [5.99, 6.09, 14.23], [3.85, 1.17, 14.23], [8.78, 3.75, 14.23], [2.46, 2.46, 15.17], [2.46, 7.38, 15.17], [7.38, 7.38, 15.17], [7.38, 2.46, 15.17], [0.0, 5.27, 15.17], [4.92, 9.49, 15.17], [4.92, 4.57, 15.17], [0.0, 0.35, 15.17], [3.85, 6.09, 16.11], [8.78, 8.67, 16.11], [1.07, 3.75, 16.11], [5.99, 1.17, 16.11], [8.32, 5.99, 16.46], [6.44, 3.85, 16.46], [1.52, 1.07, 16.46], [3.4, 8.78, 16.46], [8.67, 1.52, 16.56], [1.17, 6.44, 16.56], [3.75, 3.4, 16.56], [6.09, 8.32, 16.56], [7.38, 0.0, 17.28], [2.46, 4.92, 17.28], [4.57, 7.38, 17.63], [5.27, 2.46, 17.63], [0.35, 2.46, 17.63], [9.49, 7.38, 17.63], [2.46, 0.0, 17.98], [7.38, 4.92, 17.98], [1.17, 8.32, 18.69], [8.67, 3.4, 18.69], [6.09, 6.44, 18.69], [3.75, 1.52, 18.69], [1.52, 3.85, 18.8], [3.4, 5.99, 18.8], [8.32, 8.78, 18.8], [6.44, 1.07, 18.8], [5.99, 3.75, 19.15], [1.07, 1.17, 19.15], [8.78, 6.09, 19.15], [3.85, 8.67, 19.15], [7.38, 7.38, 20.09], [7.38, 2.46, 20.09], [2.46, 2.46, 20.09], [2.46, 7.38, 20.09], [4.92, 0.35, 20.09], [0.0, 4.57, 20.09], [0.0, 9.49, 20.09], [4.92, 5.27, 20.09], [8.78, 1.17, 21.03], [3.85, 3.75, 21.03], [5.99, 8.67, 21.03], [1.07, 6.09, 21.03], [3.4, 1.07, 21.38], [1.52, 8.78, 21.38], [6.44, 5.99, 21.38], [8.32, 3.85, 21.38], [3.75, 6.44, 21.48], [6.09, 1.52, 21.48], [8.67, 8.32, 21.48], [1.17, 3.4, 21.48], [2.45, 4.92, 22.14], [7.38, 0.0, 22.14], [9.52, 2.46, 22.56], [0.36, 7.37, 22.57], [5.25, 7.39, 22.54], [4.54, 2.46, 22.56], [7.4, 4.92, 22.98], [2.45, 0.01, 22.9], [6.04, 3.45, 23.77], [3.75, 8.35, 23.55], [1.18, 1.52, 23.59], [8.73, 6.4, 23.82], [6.44, 8.8, 23.65], [8.31, 1.05, 23.65], [3.32, 3.84, 23.63], [1.57, 5.98, 23.67], [1.04, 8.66, 24.02], [6.01, 6.12, 24.06], [3.86, 1.2, 24.05], [8.78, 3.73, 24.12], [2.51, 2.4, 25.17], [2.42, 7.46, 25.09], [7.38, 7.56, 24.9], [7.36, 2.27, 24.89], [0.27, 5.22, 25.03], [4.89, 9.53, 24.98], [4.65, 4.68, 24.87], [0.03, 0.32, 25.01], [3.85, 6.19, 25.99], [8.62, 8.78, 25.89], [1.1, 3.73, 26.25], [6.11, 1.05, 25.93], [1.41, 1.09, 26.22], [3.46, 8.82, 26.18], [8.62, 1.59, 26.29], [1.22, 6.37, 26.3], [3.79, 3.56, 26.22], [6.09, 8.2, 26.31], [7.34, 9.79, 27.06], [2.58, 4.96, 27.24], [4.5, 7.69, 27.39], [0.24, 2.23, 27.4], [8.93, 3.5, 28.67], [3.86, 6.1, 28.63], [8.5, 5.99, 46.94], [3.58, 3.74, 46.94], [5.68, 6.5, 46.63], [0.76, 8.16, 46.63], [9.69, 4.84, 45.91], [4.77, 4.89, 45.9], [7.32, 7.07, 45.71], [2.4, 7.59, 45.71], [1.59, 5.63, 45.34], [6.5, 4.1, 45.34], [8.75, 6.03, 44.41], [3.83, 8.63, 44.41], [8.71, 3.55, 44.54], [3.79, 6.18, 44.54], [1.47, 8.06, 43.91], [6.39, 6.6, 43.91], [7.39, 4.8, 43.4], [2.47, 4.94, 43.4], [9.64, 7.29, 43.01], [4.72, 7.37, 43.01], [5.65, 4.27, 42.53], [0.73, 5.46, 42.53], [8.28, 8.52, 41.95], [3.36, 6.14, 41.95], [8.24, 6.05, 41.79], [3.32, 3.68, 41.79], [5.64, 6.78, 41.19], [0.72, 7.88, 41.19], [9.64, 4.83, 40.73], [4.72, 4.9, 40.73], [7.38, 7.36, 40.35], [2.46, 7.29, 40.35], [1.55, 5.42, 39.89], [6.47, 4.31, 39.9], [8.75, 6.11, 39.29], [3.83, 8.55, 39.29], [8.75, 3.65, 39.16], [3.83, 6.09, 39.15], [1.55, 7.88, 38.55], [6.47, 6.78, 38.55], [7.38, 4.9, 38.09], [2.46, 4.83, 38.09], [9.64, 7.29, 37.71], [4.72, 7.36, 37.71], [5.64, 4.31, 37.25], [0.72, 5.42, 37.25], [8.27, 8.55, 36.65], [3.35, 6.11, 36.64], [8.27, 6.09, 36.51], [3.35, 3.64, 36.51], [5.64, 6.78, 35.9], [0.72, 7.88, 35.9], [9.64, 4.83, 35.45], [4.72, 4.9, 35.45], [7.38, 7.36, 35.07], [2.46, 7.29, 35.07], [1.55, 5.42, 34.61], [6.47, 4.31, 34.61], [8.78, 6.14, 34.0], [3.87, 8.51, 34.01], [8.73, 3.68, 33.85], [3.8, 6.05, 33.86], [1.52, 7.93, 33.27], [6.45, 6.74, 33.29], [7.35, 4.91, 32.78], [2.4, 4.82, 32.79], [9.64, 7.31, 32.39], [4.7, 7.22, 32.42], [5.66, 4.22, 31.9], [0.77, 5.6, 31.86], [8.32, 8.63, 31.27], [3.33, 6.02, 31.32], [8.24, 6.14, 31.33], [3.38, 3.58, 31.38], [5.6, 6.55, 30.6], [0.72, 8.1, 30.44], [9.48, 5.05, 29.88], [4.61, 4.7, 29.97], [7.24, 7.41, 29.97], [2.46, 7.19, 29.87], [1.33, 5.68, 29.06], [6.19, 3.95, 29.13], [8.34, 6.39, 28.78], [3.43, 8.71, 28.91], [8.5, 1.07, 46.94], [3.58, 8.66, 46.94], [5.68, 1.58, 46.63], [0.76, 3.23, 46.63], [9.69, 9.76, 45.91], [4.77, 9.81, 45.9], [7.32, 2.15, 45.71], [2.4, 2.67, 45.71], [1.59, 0.71, 45.34], [6.5, 9.02, 45.34], [8.75, 1.11, 44.41], [3.83, 3.71, 44.41], [8.71, 8.47, 44.54], [3.79, 1.26, 44.54], [1.47, 3.13, 43.91], [6.39, 1.68, 43.91], [7.39, 9.72, 43.4], [2.47, 0.02, 43.4], [9.64, 2.37, 43.01], [4.72, 2.45, 43.01], [5.65, 9.19, 42.53], [0.73, 0.54, 42.53], [8.28, 3.6, 41.95], [3.36, 1.22, 41.95], [8.24, 1.13, 41.79], [3.32, 8.6, 41.79], [5.64, 1.86, 41.19], [0.72, 2.96, 41.19], [9.64, 9.76, 40.73], [4.72, 9.82, 40.73], [7.38, 2.44, 40.35], [2.46, 2.37, 40.35], [1.55, 0.5, 39.89], [6.47, 9.24, 39.9], [8.75, 1.19, 39.29], [3.83, 3.63, 39.29], [8.75, 8.57, 39.16], [3.83, 1.17, 39.15], [1.55, 2.96, 38.55], [6.47, 1.86, 38.55], [7.38, 9.82, 38.09], [2.46, 9.75, 38.09], [9.64, 2.37, 37.71], [4.72, 2.44, 37.71], [5.64, 9.24, 37.25], [0.72, 0.5, 37.25], [8.27, 3.63, 36.65], [3.35, 1.19, 36.64], [8.27, 1.17, 36.51], [3.35, 8.57, 36.51], [5.64, 1.86, 35.9], [0.72, 2.96, 35.9], [9.64, 9.76, 35.45], [4.72, 9.82, 35.45], [7.38, 2.44, 35.07], [2.46, 2.37, 35.07], [1.55, 0.5, 34.61], [6.47, 9.24, 34.61], [8.79, 1.21, 34.0], [3.86, 3.59, 34.01], [8.75, 8.59, 33.84], [3.84, 1.14, 33.84], [1.52, 2.99, 33.31], [6.48, 1.82, 33.25], [7.42, 0.0, 32.81], [2.48, 9.73, 32.82], [9.61, 2.5, 32.4], [4.76, 2.42, 32.4], [5.79, 9.0, 31.82], [0.89, 0.73, 31.81], [8.22, 3.7, 31.28], [3.43, 1.08, 31.29], [8.33, 1.25, 31.31], [3.38, 8.48, 31.38], [5.67, 1.62, 30.45], [0.75, 3.29, 30.74], [9.67, 0.08, 30.16], [4.76, 9.63, 30.2], [7.42, 2.53, 29.74], [2.3, 2.34, 30.09], [1.14, 1.1, 29.0], [6.15, 8.81, 28.9], [8.25, 0.77, 28.81], [3.2, 3.53, 28.84]], "relaxed_positions_A": [[8.49, 6.12, 6.82], [6.27, 3.73, 6.82], [5.44, 2.52, 7.98], [9.33, 7.32, 7.99], [2.46, 0.0, 8.39], [7.38, 4.93, 7.94], [1.29, 8.14, 8.67], [8.74, 3.51, 8.98], [6.02, 6.34, 8.98], [3.63, 1.71, 8.67], [8.37, 8.75, 8.97], [6.4, 1.09, 8.97], [6.05, 3.67, 9.49], [1.22, 0.99, 9.48], [8.71, 6.17, 9.49], [3.7, 8.85, 9.48], [7.26, 7.45, 10.15], [7.51, 2.39, 10.15], [2.5, 2.33, 10.34], [2.43, 7.51, 10.35], [5.04, 0.36, 10.25], [9.57, 4.61, 10.36], [9.73, 9.48, 10.25], [5.19, 5.23, 10.37], [8.82, 1.15, 11.23], [3.82, 3.74, 11.17], [5.95, 8.69, 11.23], [1.11, 6.1, 11.17], [3.43, 1.07, 11.55], [1.5, 8.77, 11.55], [6.5, 6.04, 11.63], [8.26, 3.8, 11.63], [3.78, 6.43, 11.48], [6.12, 1.5, 11.68], [8.65, 8.34, 11.68], [1.14, 3.41, 11.48], [2.46, 4.92, 12.3], [7.38, 9.84, 12.38], [9.48, 2.45, 12.71], [0.32, 7.38, 12.71], [5.28, 7.4, 12.71], [4.6, 2.46, 12.71], [7.38, 4.92, 13.11], [2.46, 0.0, 13.08], [6.09, 3.4, 13.77], [3.75, 8.32, 13.77], [1.17, 1.52, 13.77], [8.67, 6.44, 13.77], [6.44, 8.78, 13.88], [8.32, 1.07, 13.88], [3.4, 3.85, 13.88], [1.52, 5.99, 13.88], [1.07, 8.67, 14.23], [5.99, 6.09, 14.23], [3.85, 1.17, 14.23], [8.78, 3.75, 14.23], [2.46, 2.46, 15.17], [2.46, 7.38, 15.17], [7.38, 7.38, 15.17], [7.38, 2.46, 15.17], [0.0, 5.27, 15.17], [4.92, 9.49, 15.17], [4.92, 4.57, 15.17], [0.0, 0.35, 15.17], [3.85, 6.09, 16.11], [8.78, 8.67, 16.11], [1.07, 3.75, 16.11], [5.99, 1.17, 16.11], [8.32, 5.99, 16.46], [6.44, 3.85, 16.46], [1.52, 1.07, 16.46], [3.4, 8.78, 16.46], [8.67, 1.52, 16.56], [1.17, 6.44, 16.56], [3.75, 3.4, 16.56], [6.09, 8.32, 16.56], [7.38, 0.0, 17.28], [2.46, 4.92, 17.28], [4.57, 7.38, 17.63], [5.27, 2.46, 17.63], [0.35, 2.46, 17.63], [9.49, 7.38, 17.63], [2.46, 0.0, 17.98], [7.38, 4.92, 17.98], [1.17, 8.32, 18.69], [8.67, 3.4, 18.69], [6.09, 6.44, 18.69], [3.75, 1.52, 18.69], [1.52, 3.85, 18.8], [3.4, 5.99, 18.8], [8.32, 8.78, 18.8], [6.44, 1.07, 18.8], [5.99, 3.75, 19.15], [1.07, 1.17, 19.15], [8.78, 6.09, 19.15], [3.85, 8.67, 19.15], [7.38, 7.38, 20.09], [7.38, 2.46, 20.09], [2.46, 2.46, 20.09], [2.46, 7.38, 20.09], [4.92, 0.35, 20.09], [0.0, 4.57, 20.09], [0.0, 9.49, 20.09], [4.92, 5.27, 20.09], [8.78, 1.17, 21.03], [3.85, 3.75, 21.03], [5.99, 8.67, 21.03], [1.07, 6.09, 21.03], [3.4, 1.07, 21.38], [1.52, 8.78, 21.38], [6.44, 5.99, 21.38], [8.32, 3.85, 21.38], [3.75, 6.44, 21.48], [6.09, 1.52, 21.48], [8.67, 8.32, 21.48], [1.17, 3.4, 21.48], [2.45, 4.92, 22.14], [7.38, 0.0, 22.14], [9.52, 2.46, 22.56], [0.36, 7.38, 22.56], [5.25, 7.39, 22.53], [4.55, 2.46, 22.55], [7.4, 4.93, 22.98], [2.45, 0.01, 22.89], [6.04, 3.45, 23.76], [3.74, 8.35, 23.55], [1.17, 1.53, 23.6], [8.73, 6.4, 23.82], [6.45, 8.8, 23.65], [8.31, 1.05, 23.65], [3.31, 3.84, 23.65], [1.57, 5.98, 23.67], [1.04, 8.66, 24.03], [6.02, 6.12, 24.07], [3.86, 1.2, 24.05], [8.78, 3.73, 24.12], [2.51, 2.4, 25.15], [2.42, 7.46, 25.08], [7.37, 7.56, 24.9], [7.36, 2.27, 24.88], [0.27, 5.22, 25.01], [4.89, 9.53, 24.96], [4.66, 4.67, 24.88], [0.03, 0.32, 25.0], [3.85, 6.19, 26.0], [8.62, 8.79, 25.89], [1.11, 3.73, 26.24], [6.11, 1.04, 25.91], [1.41, 1.08, 26.23], [3.46, 8.83, 26.17], [8.62, 1.6, 26.29], [1.23, 6.36, 26.29], [3.79, 3.56, 26.23], [6.09, 8.2, 26.32], [7.34, 9.8, 27.05], [2.58, 4.97, 27.22], [4.49, 7.69, 27.37], [0.26, 2.24, 27.38], [8.96, 3.49, 28.72], [3.86, 6.11, 28.65], [8.5, 5.99, 46.95], [3.59, 3.74, 46.95], [5.68, 6.5, 46.64], [0.76, 8.15, 46.64], [9.69, 4.84, 45.91], [4.77, 4.89, 45.91], [7.32, 7.07, 45.72], [2.4, 7.58, 45.72], [1.59, 5.63, 45.35], [6.51, 4.1, 45.34], [8.75, 6.03, 44.42], [3.83, 8.63, 44.42], [8.72, 3.55, 44.55], [3.79, 6.18, 44.55], [1.48, 8.05, 43.92], [6.4, 6.6, 43.91], [7.4, 4.8, 43.41], [2.48, 4.93, 43.41], [9.64, 7.28, 43.02], [4.72, 7.36, 43.02], [5.66, 4.27, 42.54], [0.74, 5.46, 42.54], [8.29, 8.51, 41.96], [3.37, 6.13, 41.96], [8.25, 6.05, 41.8], [3.33, 3.68, 41.8], [5.64, 6.77, 41.2], [0.72, 7.88, 41.2], [9.65, 4.83, 40.74], [4.72, 4.9, 40.74], [7.39, 7.36, 40.36], [2.47, 7.29, 40.36], [1.55, 5.42, 39.9], [6.47, 4.31, 39.9], [8.75, 6.1, 39.3], [3.83, 8.54, 39.3], [8.76, 3.64, 39.16], [3.83, 6.09, 39.16], [1.55, 7.88, 38.56], [6.47, 6.77, 38.56], [7.39, 4.9, 38.1], [2.46, 4.83, 38.1], [9.64, 7.29, 37.72], [4.72, 7.36, 37.72], [5.64, 4.31, 37.26], [0.72, 5.42, 37.26], [8.28, 8.54, 36.65], [3.36, 6.1, 36.65], [8.28, 6.08, 36.52], [3.35, 3.64, 36.52], [5.64, 6.77, 35.91], [0.72, 7.88, 35.91], [9.65, 4.83, 35.46], [4.72, 4.9, 35.46], [7.39, 7.36, 35.08], [2.47, 7.29, 35.08], [1.55, 5.42, 34.62], [6.47, 4.31, 34.62], [8.79, 6.14, 34.02], [3.87, 8.51, 34.02], [8.74, 3.68, 33.86], [3.8, 6.04, 33.87], [1.53, 7.92, 33.28], [6.46, 6.75, 33.3], [7.35, 4.91, 32.79], [2.4, 4.81, 32.79], [9.64, 7.32, 32.4], [4.7, 7.21, 32.43], [5.66, 4.23, 31.92], [0.76, 5.59, 31.89], [8.31, 8.64, 31.29], [3.32, 6.02, 31.34], [8.24, 6.15, 31.35], [3.38, 3.57, 31.39], [5.6, 6.55, 30.61], [0.72, 8.09, 30.46], [9.48, 5.05, 29.9], [4.61, 4.7, 29.98], [7.24, 7.41, 29.98], [2.46, 7.19, 29.87], [1.33, 5.68, 29.08], [6.18, 3.93, 29.14], [8.33, 6.38, 28.81], [3.43, 8.71, 28.93], [8.5, 1.07, 46.95], [3.59, 8.66, 46.95], [5.68, 1.57, 46.64], [0.76, 3.23, 46.64], [9.69, 9.76, 45.91], [4.77, 9.81, 45.91], [7.32, 2.15, 45.72], [2.4, 2.66, 45.72], [1.59, 0.71, 45.35], [6.51, 9.02, 45.34], [8.75, 1.1, 44.42], [3.83, 3.7, 44.42], [8.72, 8.47, 44.55], [3.79, 1.26, 44.55], [1.48, 3.13, 43.92], [6.4, 1.68, 43.91], [7.4, 9.72, 43.41], [2.48, 0.01, 43.41], [9.64, 2.36, 43.02], [4.72, 2.44, 43.02], [5.66, 9.19, 42.54], [0.74, 0.54, 42.54], [8.29, 3.59, 41.96], [3.37, 1.21, 41.96], [8.25, 1.13, 41.8], [3.33, 8.6, 41.8], [5.64, 1.85, 41.2], [0.72, 2.96, 41.2], [9.65, 9.75, 40.74], [4.72, 9.82, 40.74], [7.39, 2.44, 40.36], [2.47, 2.37, 40.36], [1.55, 0.5, 39.9], [6.47, 9.23, 39.9], [8.75, 1.18, 39.3], [3.83, 3.62, 39.3], [8.76, 8.56, 39.16], [3.83, 1.16, 39.16], [1.55, 2.96, 38.56], [6.47, 1.85, 38.56], [7.39, 9.82, 38.1], [2.46, 9.75, 38.1], [9.64, 2.37, 37.72], [4.72, 2.44, 37.72], [5.64, 9.23, 37.26], [0.72, 0.5, 37.26], [8.28, 3.62, 36.65], [3.36, 1.18, 36.65], [8.28, 1.16, 36.52], [3.35, 8.56, 36.52], [5.64, 1.85, 35.91], [0.72, 2.96, 35.91], [9.65, 9.75, 35.46], [4.72, 9.82, 35.46], [7.39, 2.44, 35.08], [2.47, 2.37, 35.08], [1.55, 0.5, 34.62], [6.47, 9.23, 34.62], [8.79, 1.21, 34.01], [3.87, 3.58, 34.03], [8.75, 8.6, 33.85], [3.85, 1.13, 33.84], [1.53, 2.97, 33.32], [6.49, 1.83, 33.26], [7.41, -0.0, 32.81], [2.48, 9.73, 32.83], [9.61, 2.5, 32.41], [4.76, 2.41, 32.41], [5.78, 9.01, 31.85], [0.87, 0.71, 31.83], [8.21, 3.69, 31.3], [3.42, 1.08, 31.3], [8.34, 1.25, 31.32], [3.38, 8.47, 31.39], [5.67, 1.62, 30.48], [0.76, 3.29, 30.77], [9.67, 0.08, 30.16], [4.76, 9.62, 30.21], [7.43, 2.53, 29.76], [2.3, 2.34, 30.09], [1.13, 1.11, 29.03], [6.16, 8.82, 28.92], [8.23, 0.76, 28.83], [3.18, 3.53, 28.86]], "largest_force_eV_per_A": 0.057}, "notes_on_the_results": {"warnings": ["Sc₂O₃'s bare levels, and so the dipole, are those of its partly filled plane, and may be far from a real surface's. So may the line-up, where the crystals hardly bond.", "HfO₂'s bare levels, and so the dipole, are those of its partly filled plane, and may be far from a real surface's. So may the line-up, where the crystals hardly bond.", "The joined cell has rearranged, moving an atom of O in Sc₂O₃ by 2.4 Å, and another search could end elsewhere.", "The crystals have begun to react or mix, and the values include that. These atoms have lost at least half of their shortest bonds to their own crystal, and are bonded to the other: 1 O of Sc₂O₃ (from Sc to Hf)."]}, "run_times": ["structure search with the learned potential PET-MAD and D3 (328 atoms): 1,871 s on 16 vCPUs (AMD EPYC).", "r²SCAN+rVV10 potentials and edges of a bulk crystal in our DFT code, 2 runs (24 to 40 atoms): 10 to 12 s each on 16 vCPUs (Intel Xeon).", "HSE06 band edges of a bulk crystal in our DFT code, 2 runs (24 to 40 atoms): 25 to 41 s each on 60 vCPUs (AMD EPYC).", "r²SCAN+rVV10 relaxation of a slab in our DFT code, 5 runs (160 to 328 atoms): 115 to 2,843 s each on 16 vCPUs (AMD EPYC, Intel Xeon).", "r²SCAN+rVV10 single point of a slab in our DFT code, 5 runs (160 to 328 atoms): 61 to 527 s each on 16 vCPUs (AMD EPYC)."]}